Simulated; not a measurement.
{"formula": "GeB2S4", "space_group": "Cccm", "property": "elastic stiffness", "method": {"name": "r²SCAN, from the stresses under small strains with the atoms relaxed, at 0 K", "program": "dft", "known_error": "In our tests of r²SCAN on semiconductors and insulators without moments, the bulk modulus was typically 6% from the measured one (167 crystals), and the shear modulus 4%, mostly too high (57)."}, "notes": ["The remaining notes are on the crystal's structure and ground state.", "The gap in r²SCAN is typically 20 to 30% too narrow, by our tests."], "caution": "Some of these results are doubtful; see the notes after them.", "structure": {"cell": {"a": 5.146, "b": 9.616, "c": 9.637}, "sites": [["Ge", "4a", 0, 0, 0.25], ["B", "8l", 0.0006, 0.2561, 0], ["S", "8k", 0.25, 0.25, 0.1492], ["S", "8l", 0.2399, 0.8988, 0]], "relaxed_in": "r²SCAN", "starting_structure": "a guess, made by putting other elements into a structure that a learned potential had relaxed, and scaling its cell"}, "values": {"bulk_modulus_GPa": null, "shear_modulus_GPa": null, "young_modulus_GPa": null, "poisson_ratio": null, "elastically_stable": null, "elastic_constants_GPa": null, "density_g_per_cm3": 3.1}, "ground_state": {"method": "r²SCAN", "program": "dft", "energy_above_hull_meV_per_atom": 125, "magnetic_order": "none"}, "notes_on_the_results": {"notes": ["A strain of about 1% moves atoms by up to 0.56 Å, and that cell ends about 24 meV per atom below the relaxed crystal. So the crystal is unstable, or only a small barrier keeps it from a lower structure, and there are no reliable elastic constants. Atoms of the site Ge move furthest, one of them roughly along b, under the strain ε₂ = +1%, ε₅ = −1.5% (x along a and y in the plane of a and b).", "A linear fit to the stresses all the same gives, in GPa, C₁₁ = 185, C₁₂ = 19.8, C₁₃ = 22.3, C₂₂ = 71.5, C₂₃ = 15.7, C₃₃ = 101, C₄₄ = 11.8, C₅₅ = −49.5, C₆₆ = 40.4 (atoms relaxed under strains of about 1%, x along a and y in the plane of a and b). By those the crystal would be mechanically unstable, but such a fit can't show that it is. These numbers may be far off, and don't count as results.", "That fit includes the lower structure's stress, so its numbers aren't this crystal's."]}, "run_times": {"this_property": ["r²SCAN relaxation in a fixed cell for the elastic constants, 6 runs (14 atoms, 108 k-points): from 13 s (4 steps) to 22 s (8 steps) on 16 vCPUs (AMD EPYC), summing to 1.8 min."]}}